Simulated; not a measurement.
{"material": "LaOs2Si2", "structure_type": "space group I4/mmm", "space_group": "I4/mmm (139)", "method": "Plane-wave PAW DFT, on a perfect, fully ordered crystal. r²SCAN, PBEsol and RPBE each relaxed it at 0 K within its space group, and searched its primitive cell for a lower electronic or magnetic state. Each keeps its own lattice. The main method is r²SCAN, whose lattice and moments any further method takes, with no such search. Spin–orbit coupling is left out unless it's named. The values are thermal means at 295 K over the interpolated bands' Fermi surface, of both spins. ρλ is the resistivity times the mean free path if every state has the same path, and at equal specularity and reflection a lower one usually means that walls and grain boundaries cost less. Its mean is that of the mean conductivity. The ballistic conductance is per area of the named plane. Sheets are counted in the double-zone scheme where the space group sticks bands together. These values have no lab check of their own.", "conventional_cell_by_method": {"r²SCAN": {"a_A": 4.2327, "c_A": 10.0238}, "PBEsol": {"a_A": 4.1894, "c_A": 9.9568}, "RPBE": {"a_A": 4.2562, "c_A": 10.1296}}, "primitive_cell_in_r²SCAN": {"vectors_A": [[-2.1163, 2.1163, 5.0119], [2.1163, -2.1163, 5.0119], [2.1163, 2.1163, -5.0119]], "fractional_sites": [["La", 0.0, 0.0, 0.0], ["Os", 0.75, 0.25, 0.5], ["Os", 0.25, 0.75, 0.5], ["Si", 0.3613, 0.3613, 0.0], ["Si", 0.6387, 0.6387, 0.0]]}, "by_method": {"r²SCAN": {"rho_lambda_1e-16_ohm_m2": {"along a": 22.9, "along c": 10.0, "mean": 16.1}, "ballistic_conductance_1e15_S_m2": {"(001)": 0.622, "(100)": 0.376, "(110)": 0.382, "(101)": 0.425, "(111)": 0.389, "mean over all planes": 0.467}, "area_of_both_spins_per_A2": 19.0, "mean_speed_1e5_m_s": 5.87, "states_per_eV_and_atom": 0.413}, "PBEsol": {"rho_lambda_1e-16_ohm_m2": {"along a": 19.6, "along c": 9.0, "mean": 14.1}, "ballistic_conductance_1e15_S_m2": {"(001)": 0.689, "(100)": 0.431, "(110)": 0.438, "(101)": 0.486, "(111)": 0.448, "mean over all planes": 0.533}, "area_of_both_spins_per_A2": 21.7, "mean_speed_1e5_m_s": 5.55, "states_per_eV_and_atom": 0.484}, "RPBE": {"rho_lambda_1e-16_ohm_m2": {"along a": 20.5, "along c": 9.96, "mean": 15.2}, "ballistic_conductance_1e15_S_m2": {"(001)": 0.629, "(100)": 0.408, "(110)": 0.413, "(101)": 0.456, "(111)": 0.42, "mean over all planes": 0.494}, "area_of_both_spins_per_A2": 20.1, "mean_speed_1e5_m_s": 5.28, "states_per_eV_and_atom": 0.493}, "r²SCAN with spin–orbit coupling": {"rho_lambda_1e-16_ohm_m2": {"along a": 22.3, "along c": 10.5, "mean": 16.3}, "ballistic_conductance_1e15_S_m2": {"(001)": 0.603, "(100)": 0.381, "(110)": 0.387, "(101)": 0.424, "(111)": 0.39, "mean over all planes": 0.461}, "area_of_both_spins_per_A2": 18.8, "mean_speed_1e5_m_s": 5.43, "states_per_eV_and_atom": 0.427}, "LAK": {"rho_lambda_1e-16_ohm_m2": {"along a": 22.4, "along c": 10.1, "mean": 15.9}, "ballistic_conductance_1e15_S_m2": {"(001)": 0.621, "(100)": 0.384, "(110)": 0.386, "(101)": 0.432, "(111)": 0.393, "mean over all planes": 0.472}, "area_of_both_spins_per_A2": 19.2, "mean_speed_1e5_m_s": 5.88, "states_per_eV_and_atom": 0.416}, "TASK": {"rho_lambda_1e-16_ohm_m2": {"along a": 22.0, "along c": 10.4, "mean": 16.0}, "ballistic_conductance_1e15_S_m2": {"(001)": 0.607, "(100)": 0.385, "(110)": 0.388, "(101)": 0.432, "(111)": 0.394, "mean over all planes": 0.468}, "area_of_both_spins_per_A2": 19.1, "mean_speed_1e5_m_s": 6.19, "states_per_eV_and_atom": 0.384}, "HSE06": {"rho_lambda_1e-16_ohm_m2": {"along a": 25.1, "along c": 10.1, "mean": 16.7}, "ballistic_conductance_1e15_S_m2": {"(001)": 0.617, "(100)": 0.352, "(110)": 0.357, "(101)": 0.404, "(111)": 0.367, "mean over all planes": 0.448}, "area_of_both_spins_per_A2": 18.3, "mean_speed_1e5_m_s": 6.98, "states_per_eV_and_atom": 0.33}}, "mean_rho_lambda": {"range_across_methods_as_percent_of_their_mean": 17.0, "over_copper's_in_the_same_functional": {"r²SCAN": 2.44, "PBEsol": 2.16, "RPBE": 2.19, "r²SCAN with spin–orbit coupling": 2.47, "LAK": 2.41, "TASK": 2.44, "HSE06": 2.54}}, "sheets_in_r²SCAN_at_0_K_with_at_least_1_percent_of_the_area": [{"copies": 1, "form": "closed, around holes", "percent_of_the_area": 75.0, "mean_speed_1e5_m_s": 6.19}, {"copies": 1, "form": "closed, around holes", "percent_of_the_area": 9.0, "mean_speed_1e5_m_s": 5.46}, {"copies": 1, "form": "closed, around holes", "percent_of_the_area": 5.4, "mean_speed_1e5_m_s": 6.58}, {"copies": 2, "form": "closed, around electrons", "percent_of_the_area": 9.1, "mean_speed_1e5_m_s": 4.45}, {"copies": 1, "form": "closed, around holes", "percent_of_the_area": 1.9, "mean_speed_1e5_m_s": 1.43}], "percent_of_the_projected_states_within_0.1_eV_of_the_Fermi_level_in_r²SCAN": {"La s": 2, "La p": 1, "La d": 22, "La f": 3, "Os s": 2, "Os p": 3, "Os d": 48, "Si s": 3, "Si p": 16, "Si d": 1}, "run_times": ["r²SCAN relaxation of the crystal, with a search for lower electronic states, in the DFT code (5 atoms): 429 s on 32 vCPUs (Intel Xeon).", "PBEsol relaxation of the crystal, with a search for lower electronic states, in the DFT code (5 atoms): 363 s on 32 vCPUs (AMD EPYC).", "RPBE relaxation of the crystal, with a search for lower electronic states, in the DFT code (5 atoms): 237 s on 32 vCPUs (AMD EPYC 9755).", "r²SCAN Fermi surface, in the DFT code (5 atoms): 60 s on 16 vCPUs (Intel Xeon).", "PBEsol Fermi surface, in the DFT code (5 atoms): 43 s on 16 vCPUs (Intel Xeon).", "RPBE Fermi surface, in the DFT code (5 atoms): 20 s on 16 vCPUs (Intel Xeon 6975P-C).", "r²SCAN with spin–orbit coupling Fermi surface, in the DFT code (5 atoms): 141 s on 16 vCPUs (AMD EPYC 9755).", "LAK Fermi surface, in the DFT code (5 atoms): 51 s on 16 vCPUs (AMD EPYC 9755).", "TASK Fermi surface, in the DFT code (5 atoms): 29 s on 16 vCPUs (Intel Xeon 6975P-C).", "HSE06 Fermi surface, in the DFT code (5 atoms): 46 s on 16 vCPUs (Intel Xeon)."]}